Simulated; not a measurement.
{"formula": "Lu2MnO2Se2", "space_group": "P-4m2", "property": "altermagnetism and spin splitting", "method": {"name": "r²SCAN", "program": "dft", "known_error": "Its classing of a given order agreed with a second analysis for all 137 antiferromagnets in our tests, so it is as sure as the calculated order and structure."}, "notes": ["In the calculated order, spins are opposed in all of the Mn–Mn pairs at 3.78 Å and in none at 5.35 Å. The real crystal's pattern can be another.", "The remaining notes are on the crystal's structure and ground state.", "r²SCAN can choose the wrong magnetic order, or give one to a crystal that really has none."], "caution": "The crystal's structure or ground state is in some doubt; see the notes after the results.", "values": {"is_altermagnet": false, "largest_spin_moment_within_a_sphere_μB": 4.18}, "structure": {"cell": {"a": 3.784, "c": 8.905}, "sites": [["Lu", "2g", 0, 0.5, 0.3773], ["Mn", "1a", 0, 0, 0], ["O", "1c", 0.5, 0.5, 0.5], ["O", "1d", 0, 0, 0.5], ["Se", "2g", 0, 0.5, 0.8141]], "relaxed_in": "r²SCAN", "starting_structure": "a guess, made by putting other elements into another crystal's structure, and relaxing or resizing it with learned potentials"}, "ground_state": {"method": "r²SCAN", "program": "dft", "energy_above_hull_meV_per_atom": 41, "magnetic_order": "antiferromagnetic"}, "notes_on_the_results": {"notes": ["It isn't an altermagnet, since a translation takes one spin's atoms to the other's, which makes the two spins' bands the same at every k-point. None of the orders that were searched is one.", "The remaining notes are on the crystal's structure and ground state.", "Without a U, the gap in r²SCAN of a compound with moments on an open d shell can be several times too narrow."]}}